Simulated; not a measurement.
{"material": "Pnma PtSi(100) on C2/c Nb₂O₅(100)", "family": "metals on semiconductors and insulators", "design": {"substrate": "Nb2O5", "film": "PtSi", "fit": 1}, "method": "One abrupt interface between two stoichiometric slabs in vacuum, at 0 K, with the film strained to the substrate. Indices are on the axes of each space group's standard setting. Each crystal was relaxed beforehand in r²SCAN+rVV10 in VASP. The learned potential PET-MAD ranked its faces and endings, and with D3 chose the arrangement, and but for magnetic metals and some other magnets set the film's thinning and inner displacements and each slab's far face, which DFT holds as they are. r²SCAN+rVV10 in our DFT code (PAW, 480 eV, dipole correction) relaxed up to 6 Å on each side of the interface, and the same atoms of each slab alone, for up to three pairs of endings. The values are those of the pair with the highest work of separation less the cost of its two cuts, which is the potential's less what the bare slabs gain in DFT. Band edges are those of the unstrained bulk crystals in HSE06, plus any spin–orbit shift from r²SCAN in VASP, lined up by the atoms' potentials in each slab's middle, and followed to the interface along any field there.", "check_against_measurements": {"summary": "The barriers were compared with published measurements on 249 pairs, whatever face was measured and with a pair's two barriers related by its measured gap, and were 0.45 eV off for electrons and 0.53 for holes (root mean square), with the largest misses on wide gaps. Their differences between two substrates under one metal beat predicting none, though for electrons only narrowly without the gaps of over 5 eV, but those between two metals on one substrate didn't: they were 0.44 eV off against 0.38, though 70% of those measured at 0.2 eV or more had the right sign. The works were compared with those of 62 pairs, mostly from liquid drops on ceramics or glass and then raised by 28% (the median by which the solid metals' calculated surface energies exceed their liquids' measured surface tensions), and were 0.76 J/m² too high on average, most of all on nitrides, SiC and diamond, and their differences were worse than predicting none (1.04 against 0.54 J/m²). The dipole is unchecked. Where two metals' barriers were calculated to differ by 0.65 eV or more, the measured difference was typically a third of that, so a ranking of metals is the calculation's, and may not hold in real contacts. The 25 electron barriers that were calculated at 0.6 eV or less, with 1.5 eV or more for holes, were 0.5 eV too low on average. About a fifth of the library was added after this comparison: most of its magnets, ordered alloys and semimetals, every crystal of over 24 atoms, and those with Pr, Nd or a noble gas. Eleven electron barriers with those metals, seven of them Cr's, were then 0.77 eV off, or 0.43 without Cr on BN, which was 2.2 eV too low. Three more were stopped unfinished.", "properties": {"electron barrier": {"bar": "missed, with an error in a change of substrate of 0.63 eV, against a bar of 0.40 and 1.31 for predicting no change", "least_change_taken_as_resolved": "0.65 eV"}, "hole barrier": {"bar": "missed, with an error in a change of substrate of 0.80 eV, against a bar of 0.40 and 1.71 for predicting no change", "least_change_taken_as_resolved": "0.8 eV"}}, "failed": {"a barrier's change between two metals on one substrate": "an error of 0.44 eV, against a bar of 0.40 and 0.38 for predicting no change", "work of separation": "an error in a change of 1.04 J/m², against a bar of 0.45 and 0.54 for predicting no change"}}, "known_limit": "Against measurements of liquid metals on crystals with a gap, this method's works of separation did worse than predicting no change. They are those of ideal, clean faces, and can be many times the measured ones, above all on diamond, SiC and nitrides. Our DFT code often warns that a k-mesh, which is shifted off Γ, lacks the crystal's symmetry. For 107 bulk crystals with that warning, the HSE06 gaps were within 0.1 eV of VASP's. Its effect on the slabs is untested.", "warnings": ["Nothing tests how far the two crystals would react in time, or whether this interface could be grown. Other faces, endings or oxygen contents can give very different values."], "caution": "Some of these results are doubtful; see the notes after them.", "substrate": {"formula": "Nb2O5", "space_group": "C2/c", "lattice_lengths_A": [12.77, 4.868, 5.545], "face": "(100)", "cells_in_the_ending": 1, "outer_planes_before_relaxing": "O₂, Nb₂ at 0.8 Å, O₂ at 1.2 Å, O₂ at 2.5 Å", "on_the_relaxed_bare_face": "each element's outermost atom lies at a depth of 0.0 Å for O and 0.8 Å for Nb", "hse06_gap_eV": 4.11, "r2scan_rvv10_gap_without_spin_orbit_coupling_eV": 3.09, "spin_orbit_coupling_included": true, "bare_ionisation_energy_eV": 8.82, "bare_electron_affinity_eV": 4.72}, "film": {"formula": "PtSi", "space_group": "Pnma", "lattice_lengths_A": [5.611, 3.606, 5.932], "face": "(100)", "cells_in_the_ending": 1, "outer_planes_before_relaxing": "Si, Pt₂ at 1.0 Å, Si at 2.0 Å, Si at 2.8 Å", "on_the_relaxed_bare_face": "each element's outermost atom lies at a depth of 0.0 Å for Si and 0.8 Å for Pt", "note": "The lattice lengths are the unstrained crystal's, and the bare levels the strained film's.", "bare_work_function_eV": 5.08}, "fit": "5 cells of PtSi(100) on 4 of Nb₂O₅(100), with [021] along [010], in 108.0 Å² and 268 atoms; the film is strained by +4.3% and −3.2% in the plane and −0.8% along its normal", "values": {"electron_barrier_eV": 0.22, "hole_barrier_eV": 3.88, "work_of_separation_J_per_m2": 1.23, "shortest_distance_across_A": 1.66, "interface_dipole_eV": 0.14}, "standard_errors": {"electron_barrier_eV": 0.2, "hole_barrier_eV": 0.2, "interface_dipole_eV": 0.2}, "definitions": {"electron_barrier_eV": "The substrate's conduction edge less the Fermi level.", "hole_barrier_eV": "The Fermi level less the substrate's valence edge.", "work_of_separation_J_per_m2": "The energy to part the interface into two relaxed slabs, with the film still strained.", "shortest_distance_across_A": "The shortest distance between an atom of the substrate and one of the film.", "interface_dipole_eV": "How far joining raises the film's levels against the substrate's, from where a common vacuum level puts them.", "standard_errors": "Rough allowances for tied endings, a field in a slab, charge in r²SCAN's bands or a semimetal's gap on the k-mesh. They aren't statistical, and leave out the method's own error."}, "search": ["the learned potential PET-MAD, with D3's dispersion, relaxed 32 placings, and has a work of separation of 1.37 J/m² for this one", "Nb₂O₅ ends, before relaxing and in one cell of its face, in O₂, Nb₂ at 0.8 Å, O₂ at 1.2 Å, O₂ at 2.5 Å", "PtSi ends, before relaxing and in one cell of its face, in Si, Pt₂ at 1.0 Å, Si at 2.0 Å, Si at 2.8 Å"], "other_endings": [], "bonding": "shortest distance across 1.66 Å (Si–O, the film's atom first); contacts within 1.17 times their covalent radii and 0.7 Å of both atoms' shortest: Si–O 3.7 per nm² at 1.66–1.70 Å, Pt–Nb 0.9 per nm² at 3.07 Å", "structure": {"cell_A": [[-9.736, 0.0, 0.0], [-4.868, -11.089, 0.0], [0.0, 0.0, 46.08]], "symbols": "O O Nb Nb O O O O O O Nb Nb O O O O Nb Nb O O O O O O Nb Nb O O O O Nb Nb O O O O O O Nb Nb O O O O Nb Nb O O O O O O Nb Nb O O O O Nb Nb O O O O O O Nb Nb O O O O Nb Nb O O O O O O Nb Nb O O O O Nb Nb O O O O O O Nb Nb O O O O Nb Nb O O O O O O Nb Nb O O O O Nb Nb O O O O O O Nb Nb O O O O Nb Nb O O O O O O Nb Nb O O O O Nb Nb O O O O O O Nb Nb O O O O Nb Nb O O O O O O Nb Nb O O Si Pt Pt Si Si Pt Pt Si Si Pt Pt Si Si Pt Pt Si Si Pt Pt Si Si Pt Pt Si Si Pt Pt Si Si Pt Pt Si Si Pt Pt Si Si Pt Pt Si Si Pt Pt Si Si Pt Pt Si Si Pt Pt Si Si Pt Pt Si Si Pt Pt Si Si Pt Pt Si Si Pt Pt Si Si Pt Pt Si Si Pt Pt Si Si Pt Pt Si Si Pt Pt Si Si Pt Pt Si Si Pt Pt Si Si Pt Pt Si Si Pt Pt Si", "substrate_atoms": 168, "positions_from_the_learned_potential_A": [[-9.59, -0.42, 6.86], [-5.01, -3.2, 6.86], [-8.66, -2.01, 7.66], [-5.95, -4.78, 7.66], [-7.41, -3.42, 7.65], [-7.2, -0.65, 7.64], [-5.38, -4.67, 9.45], [-9.22, -1.9, 9.45], [-7.02, -2.77, 10.79], [-12.45, -11.08, 10.79], [-6.05, -4.22, 11.19], [-8.55, -1.45, 11.19], [-5.22, -0.57, 12.0], [-9.38, -3.35, 12.0], [-6.95, -4.4, 13.09], [-7.65, -1.63, 13.09], [-6.13, -0.74, 13.9], [-8.48, -3.51, 13.9], [-5.14, -2.2, 14.28], [-9.46, -4.97, 14.28], [-7.79, -3.04, 15.62], [-6.82, -0.27, 15.62], [-9.46, -1.12, 16.96], [-5.14, -3.89, 16.96], [-8.48, -2.58, 17.35], [-6.13, -5.35, 17.35], [-7.65, -4.46, 18.16], [-6.95, -1.69, 18.16], [-9.39, -2.74, 19.29], [-5.22, -5.51, 19.3], [-8.53, -4.66, 20.01], [-6.08, -1.88, 20.01], [-7.6, -0.57, 20.48], [-7.01, -3.34, 20.48], [-5.42, -1.42, 21.83], [-9.19, -4.16, 21.82], [-6.98, -5.18, 23.5], [-7.63, -2.39, 23.62], [-6.1, -1.32, 23.53], [-8.53, -4.15, 23.52], [-5.1, -2.75, 24.34], [-9.49, -0.14, 24.43], [-4.73, -0.42, 6.86], [-9.88, -3.2, 6.86], [-3.79, -2.01, 7.66], [-10.82, -4.78, 7.66], [-2.54, -3.42, 7.65], [-2.33, -0.65, 7.64], [-10.25, -4.67, 9.45], [-4.36, -1.9, 9.45], [-2.15, -2.77, 10.79], [-7.58, -11.08, 10.79], [-10.92, -4.22, 11.19], [-3.68, -1.45, 11.19], [-0.35, -0.57, 12.0], [-4.52, -3.35, 12.0], [-2.08, -4.4, 13.09], [-2.79, -1.63, 13.09], [-1.26, -0.74, 13.9], [-3.61, -3.51, 13.9], [-10.01, -2.2, 14.28], [-4.59, -4.97, 14.28], [-2.92, -3.04, 15.62], [-1.95, -0.27, 15.62], [-4.59, -1.12, 16.96], [-10.01, -3.89, 16.96], [-3.61, -2.58, 17.35], [-11.0, -5.35, 17.35], [-2.79, -4.46, 18.16], [-2.08, -1.69, 18.16], [-4.52, -2.75, 19.3], [-10.08, -5.51, 19.27], [-3.68, -4.64, 20.09], [-1.21, -1.87, 20.01], [-2.72, -0.56, 20.49], [-2.15, -3.32, 20.49], [-10.27, -1.38, 21.86], [-4.31, -4.23, 21.92], [-11.96, -5.2, 23.59], [-2.64, -2.44, 23.42], [-1.21, -1.23, 23.54], [-3.72, -3.98, 23.68], [-10.07, -3.06, 24.5], [-9.7, -10.97, 24.58], [-9.59, -5.97, 6.86], [-5.01, -8.74, 6.86], [-8.66, -7.55, 7.66], [-5.95, -10.32, 7.66], [-7.41, -8.96, 7.65], [-7.2, -6.19, 7.64], [-5.38, -10.22, 9.45], [-9.22, -7.45, 9.45], [-7.02, -8.31, 10.79], [-7.58, -5.54, 10.79], [-6.05, -9.77, 11.19], [-8.55, -7.0, 11.19], [-5.22, -6.12, 12.0], [-9.38, -8.89, 12.0], [-6.95, -9.95, 13.09], [-7.65, -7.17, 13.09], [-6.13, -6.28, 13.9], [-8.48, -9.06, 13.9], [-5.14, -7.75, 14.28], [-9.46, -10.52, 14.28], [-7.79, -8.59, 15.62], [-6.82, -5.82, 15.62], [-9.46, -6.66, 16.96], [-5.14, -9.43, 16.96], [-8.48, -8.12, 17.35], [-6.13, -10.89, 17.35], [-7.65, -10.0, 18.16], [-6.95, -7.23, 18.16], [-9.39, -8.3, 19.27], [-5.22, -11.06, 19.28], [-8.53, -10.2, 19.99], [-6.07, -7.41, 20.02], [-7.58, -6.1, 20.49], [-7.03, -8.87, 20.49], [-5.35, -6.96, 21.83], [-9.27, -9.76, 21.79], [-7.18, -10.8, 23.59], [-7.53, -7.97, 23.33], [-5.96, -6.9, 23.55], [-8.67, -9.47, 23.48], [-5.08, -8.43, 24.31], [-9.45, -5.67, 24.28], [-4.73, -5.97, 6.86], [-9.88, -8.74, 6.86], [-3.79, -7.55, 7.66], [-10.82, -10.32, 7.66], [-12.27, -8.96, 7.65], [-12.07, -6.19, 7.64], [-10.25, -10.22, 9.45], [-4.36, -7.45, 9.45], [-11.89, -8.31, 10.79], [-2.72, -5.54, 10.79], [-10.92, -9.77, 11.19], [-3.68, -7.0, 11.19], [-10.09, -6.12, 12.0], [-4.52, -8.89, 12.0], [-11.82, -9.95, 13.09], [-12.52, -7.17, 13.09], [-11.0, -6.28, 13.9], [-13.35, -9.06, 13.9], [-10.01, -7.75, 14.28], [-14.33, -10.52, 14.28], [-12.66, -8.59, 15.62], [-11.68, -5.82, 15.62], [-4.59, -6.66, 16.96], [-10.01, -9.43, 16.96], [-3.61, -8.12, 17.35], [-11.0, -10.89, 17.35], [-12.52, -10.0, 18.16], [-11.82, -7.23, 18.16], [-4.52, -8.29, 19.28], [-10.09, -11.07, 19.28], [-13.41, -10.19, 20.03], [-10.95, -7.42, 19.99], [-2.72, -6.1, 20.48], [-11.88, -8.88, 20.49], [-10.2, -6.86, 21.72], [-4.37, -9.73, 21.81], [-11.99, -10.75, 23.46], [-12.4, -7.9, 23.33], [-10.81, -6.73, 23.44], [-13.38, -9.45, 23.48], [-10.01, -8.35, 24.18], [-4.61, -5.71, 24.56], [-5.12, -7.8, 39.22], [-12.59, -7.68, 38.4], [-12.44, -10.57, 38.29], [-10.22, -10.43, 37.46], [-13.71, -9.32, 36.64], [-3.39, -7.19, 35.58], [-12.07, -10.95, 35.5], [-11.45, -8.82, 34.65], [-5.11, -7.75, 33.76], [-12.51, -7.66, 32.82], [-12.61, -10.54, 32.76], [-10.29, -10.46, 31.82], [-13.69, -9.38, 30.96], [-3.39, -7.28, 30.07], [-12.04, -11.01, 29.88], [-11.42, -8.82, 28.95], [-5.04, -7.62, 28.09], [-12.6, -7.38, 27.21], [-12.24, -10.19, 26.94], [-10.05, -10.52, 26.17], [-11.93, -5.58, 39.22], [-9.67, -5.46, 38.4], [-9.52, -8.35, 38.29], [-7.29, -8.21, 37.46], [-10.79, -7.1, 36.64], [-10.21, -4.98, 35.58], [-9.15, -8.74, 35.5], [-8.53, -6.6, 34.65], [-11.92, -5.53, 33.76], [-9.59, -5.44, 32.82], [-9.69, -8.33, 32.76], [-7.37, -8.24, 31.82], [-10.8, -7.18, 30.93], [-10.2, -5.07, 30.07], [-9.12, -8.81, 30.02], [-8.51, -6.68, 28.93], [-11.78, -5.33, 27.94], [-9.5, -5.25, 27.26], [-9.59, -8.42, 27.18], [-7.32, -8.1, 26.49], [-9.01, -3.36, 39.22], [-6.75, -3.25, 38.4], [-6.6, -6.13, 38.29], [-4.37, -5.99, 37.46], [-7.87, -4.89, 36.64], [-7.29, -2.76, 35.58], [-6.22, -6.52, 35.5], [-5.61, -4.38, 34.65], [-9.0, -3.31, 33.76], [-6.67, -3.22, 32.82], [-6.77, -6.11, 32.76], [-4.44, -6.02, 31.82], [-7.88, -4.96, 30.93], [-7.26, -2.83, 30.08], [-6.23, -6.63, 30.02], [-5.59, -4.49, 29.04], [-8.77, -3.12, 27.96], [-6.43, -3.19, 27.3], [-6.53, -5.99, 27.19], [-4.34, -5.66, 26.24], [-6.09, -1.15, 39.22], [-3.83, -1.03, 38.4], [-3.68, -3.92, 38.29], [-11.19, -3.77, 37.46], [-4.95, -2.67, 36.64], [-4.37, -0.54, 35.58], [-3.3, -4.3, 35.5], [-2.69, -2.16, 34.65], [-6.08, -1.09, 33.76], [-3.75, -1.0, 32.82], [-3.85, -3.89, 32.76], [-11.26, -3.8, 31.82], [-4.92, -2.77, 30.92], [-4.32, -0.62, 30.13], [-3.26, -4.41, 29.87], [-2.62, -2.28, 29.04], [-6.22, -1.01, 27.97], [-3.91, -1.03, 27.41], [-3.21, -3.63, 26.69], [-10.66, -3.52, 26.03], [-8.04, -10.02, 39.22], [-5.78, -9.9, 38.4], [-0.76, -1.7, 38.29], [-8.27, -1.55, 37.46], [-2.03, -0.45, 36.64], [-6.31, -9.41, 35.58], [-10.12, -2.08, 35.5], [-14.37, -11.03, 34.65], [-8.03, -9.96, 33.76], [-5.7, -9.88, 32.82], [-0.93, -1.67, 32.76], [-8.34, -1.59, 31.82], [-2.02, -0.57, 30.95], [-6.31, -9.52, 30.13], [-10.04, -2.19, 30.0], [-9.51, -0.01, 29.11], [-8.05, -10.03, 28.17], [-5.77, -9.77, 27.42], [-0.86, -1.55, 27.3], [-9.26, -0.11, 26.08]], "relaxed_positions_A": [[-9.59, -0.42, 6.86], [-5.01, -3.2, 6.86], [-8.66, -2.01, 7.66], [-5.95, -4.78, 7.66], [-7.41, -3.42, 7.65], [-7.2, -0.65, 7.64], [-5.38, -4.67, 9.45], [-9.22, -1.9, 9.45], [-7.02, -2.77, 10.79], [-12.45, -11.08, 10.79], [-6.05, -4.22, 11.19], [-8.55, -1.45, 11.19], [-5.22, -0.57, 12.0], [-9.38, -3.35, 12.0], [-6.95, -4.4, 13.09], [-7.65, -1.63, 13.09], [-6.13, -0.74, 13.9], [-8.48, -3.51, 13.9], [-5.14, -2.2, 14.28], [-9.46, -4.97, 14.28], [-7.79, -3.04, 15.62], [-6.82, -0.27, 15.62], [-9.46, -1.12, 16.96], [-5.14, -3.89, 16.96], [-8.48, -2.58, 17.35], [-6.13, -5.35, 17.35], [-7.65, -4.46, 18.16], [-6.95, -1.69, 18.16], [-9.39, -2.73, 19.27], [-5.23, -5.5, 19.26], [-8.54, -4.62, 20.03], [-6.06, -1.83, 20.04], [-7.58, -0.53, 20.47], [-7.02, -3.3, 20.45], [-5.41, -1.43, 21.84], [-9.18, -4.14, 21.82], [-6.96, -5.14, 23.49], [-7.63, -2.37, 23.63], [-6.11, -1.28, 23.54], [-8.52, -4.12, 23.54], [-5.12, -2.76, 24.36], [-9.5, -0.14, 24.46], [-4.73, -0.42, 6.86], [-9.88, -3.2, 6.86], [-3.79, -2.01, 7.66], [-10.82, -4.78, 7.66], [-2.54, -3.42, 7.65], [-2.33, -0.65, 7.64], [-10.25, -4.67, 9.45], [-4.36, -1.9, 9.45], [-2.15, -2.77, 10.79], [-7.58, -11.08, 10.79], [-10.92, -4.22, 11.19], [-3.68, -1.45, 11.19], [-0.35, -0.57, 12.0], [-4.52, -3.35, 12.0], [-2.08, -4.4, 13.09], [-2.79, -1.63, 13.09], [-1.26, -0.74, 13.9], [-3.61, -3.51, 13.9], [-10.01, -2.2, 14.28], [-4.59, -4.97, 14.28], [-2.92, -3.04, 15.62], [-1.95, -0.27, 15.62], [-4.59, -1.12, 16.96], [-10.01, -3.89, 16.96], [-3.61, -2.58, 17.35], [-11.0, -5.35, 17.35], [-2.79, -4.46, 18.16], [-2.08, -1.69, 18.16], [-4.51, -2.74, 19.27], [-10.08, -5.5, 19.25], [-3.7, -4.6, 20.12], [-1.19, -1.83, 20.05], [-2.7, -0.53, 20.47], [-2.17, -3.3, 20.48], [-10.3, -1.4, 21.88], [-4.33, -4.24, 21.91], [-11.97, -5.18, 23.6], [-2.64, -2.43, 23.45], [-1.24, -1.2, 23.58], [-3.76, -3.94, 23.7], [-10.06, -3.08, 24.5], [-9.74, -11.0, 24.57], [-9.59, -5.97, 6.86], [-5.01, -8.74, 6.86], [-8.66, -7.55, 7.66], [-5.95, -10.32, 7.66], [-7.41, -8.96, 7.65], [-7.2, -6.19, 7.64], [-5.38, -10.22, 9.45], [-9.22, -7.45, 9.45], [-7.02, -8.31, 10.79], [-7.58, -5.54, 10.79], [-6.05, -9.77, 11.19], [-8.55, -7.0, 11.19], [-5.22, -6.12, 12.0], [-9.38, -8.89, 12.0], [-6.95, -9.95, 13.09], [-7.65, -7.17, 13.09], [-6.13, -6.28, 13.9], [-8.48, -9.06, 13.9], [-5.14, -7.75, 14.28], [-9.46, -10.52, 14.28], [-7.79, -8.59, 15.62], [-6.82, -5.82, 15.62], [-9.46, -6.66, 16.96], [-5.14, -9.43, 16.96], [-8.48, -8.12, 17.35], [-6.13, -10.89, 17.35], [-7.65, -10.0, 18.16], [-6.95, -7.23, 18.16], [-9.39, -8.29, 19.25], [-5.22, -11.05, 19.26], [-8.54, -10.15, 20.04], [-6.04, -7.37, 20.05], [-7.57, -6.07, 20.47], [-7.04, -8.83, 20.46], [-5.36, -6.97, 21.83], [-9.25, -9.77, 21.82], [-7.19, -10.78, 23.62], [-7.54, -7.93, 23.38], [-5.97, -6.86, 23.58], [-8.68, -9.42, 23.55], [-5.08, -8.4, 24.32], [-9.42, -5.67, 24.23], [-4.73, -5.97, 6.86], [-9.88, -8.74, 6.86], [-3.79, -7.55, 7.66], [-10.82, -10.32, 7.66], [-12.27, -8.96, 7.65], [-12.07, -6.19, 7.64], [-10.25, -10.22, 9.45], [-4.36, -7.45, 9.45], [-11.89, -8.31, 10.79], [-2.72, -5.54, 10.79], [-10.92, -9.77, 11.19], [-3.68, -7.0, 11.19], [-10.09, -6.12, 12.0], [-4.52, -8.89, 12.0], [-11.82, -9.95, 13.09], [-12.52, -7.17, 13.09], [-11.0, -6.28, 13.9], [-13.35, -9.06, 13.9], [-10.01, -7.75, 14.28], [-14.33, -10.52, 14.28], [-12.66, -8.59, 15.62], [-11.68, -5.82, 15.62], [-4.59, -6.66, 16.96], [-10.01, -9.43, 16.96], [-3.61, -8.12, 17.35], [-11.0, -10.89, 17.35], [-12.52, -10.0, 18.16], [-11.82, -7.23, 18.16], [-4.52, -8.28, 19.26], [-10.09, -11.06, 19.26], [-13.43, -10.16, 20.06], [-10.94, -7.39, 20.02], [-2.71, -6.07, 20.46], [-11.9, -8.85, 20.48], [-10.22, -6.85, 21.73], [-4.39, -9.75, 21.82], [-12.01, -10.75, 23.4], [-12.41, -7.9, 23.27], [-10.84, -6.68, 23.47], [-13.39, -9.43, 23.51], [-10.06, -8.34, 24.18], [-4.58, -5.73, 24.54], [-5.07, -7.8, 39.24], [-12.54, -7.68, 38.42], [-12.39, -10.57, 38.31], [-10.17, -10.43, 37.48], [-13.66, -9.32, 36.66], [-3.34, -7.19, 35.6], [-12.02, -10.95, 35.51], [-11.4, -8.82, 34.67], [-5.06, -7.75, 33.78], [-12.46, -7.66, 32.84], [-12.56, -10.54, 32.78], [-10.24, -10.46, 31.84], [-13.65, -9.4, 30.97], [-3.34, -7.3, 30.1], [-12.01, -11.04, 29.88], [-11.37, -8.85, 28.93], [-4.96, -7.66, 28.13], [-12.54, -7.38, 27.24], [-12.21, -10.17, 26.9], [-10.01, -10.57, 26.17], [-11.88, -5.58, 39.24], [-9.62, -5.46, 38.42], [-9.47, -8.35, 38.31], [-7.24, -8.21, 37.48], [-10.74, -7.1, 36.66], [-10.16, -4.98, 35.6], [-9.1, -8.74, 35.51], [-8.48, -6.6, 34.67], [-11.87, -5.53, 33.78], [-9.54, -5.44, 32.84], [-9.64, -8.33, 32.78], [-7.32, -8.24, 31.84], [-10.75, -7.18, 30.94], [-10.13, -5.07, 30.11], [-9.09, -8.81, 30.01], [-8.47, -6.71, 28.91], [-11.76, -5.35, 28.03], [-9.5, -5.22, 27.31], [-9.45, -8.47, 27.14], [-7.19, -8.13, 26.49], [-8.96, -3.36, 39.24], [-6.7, -3.25, 38.42], [-6.55, -6.13, 38.31], [-4.32, -5.99, 37.48], [-7.82, -4.89, 36.66], [-7.24, -2.76, 35.6], [-6.17, -6.52, 35.51], [-5.56, -4.38, 34.67], [-8.95, -3.31, 33.78], [-6.62, -3.22, 32.84], [-6.72, -6.11, 32.78], [-4.39, -6.02, 31.84], [-7.83, -4.98, 30.94], [-7.22, -2.84, 30.12], [-6.21, -6.65, 30.01], [-5.57, -4.5, 29.03], [-8.91, -3.1, 28.06], [-6.68, -3.25, 27.36], [-6.41, -6.0, 27.16], [-4.24, -5.71, 26.2], [-6.04, -1.15, 39.24], [-3.78, -1.03, 38.42], [-3.63, -3.92, 38.31], [-11.14, -3.77, 37.48], [-4.9, -2.67, 36.66], [-4.32, -0.54, 35.6], [-3.25, -4.3, 35.51], [-2.64, -2.16, 34.67], [-6.03, -1.09, 33.78], [-3.7, -1.0, 32.84], [-3.8, -3.89, 32.78], [-11.21, -3.8, 31.84], [-4.9, -2.76, 30.95], [-4.27, -0.62, 30.16], [-3.26, -4.42, 29.91], [-2.62, -2.3, 29.05], [-6.25, -1.05, 27.92], [-3.92, -1.06, 27.44], [-3.17, -3.66, 26.69], [-10.63, -3.53, 26.02], [-7.99, -10.02, 39.24], [-5.73, -9.9, 38.42], [-0.71, -1.7, 38.31], [-8.22, -1.55, 37.48], [-1.98, -0.45, 36.66], [-6.26, -9.41, 35.6], [-10.07, -2.08, 35.51], [-14.32, -11.03, 34.67], [-7.98, -9.96, 33.78], [-5.65, -9.88, 32.84], [-0.88, -1.67, 32.78], [-8.29, -1.59, 31.84], [-1.99, -0.56, 30.99], [-6.26, -9.53, 30.16], [-10.04, -2.18, 30.04], [-9.45, -0.02, 29.12], [-8.0, -10.08, 28.21], [-5.73, -9.78, 27.47], [-0.89, -1.57, 27.28], [-9.25, -0.13, 26.1]], "largest_force_eV_per_A": 0.04}, "notes_on_the_results": {"warnings": ["Alone, the slab of Nb₂O₅ has states deep in its gap, as a face that isn't fully reconstructed does. Its bare levels, the dipole and the work may therefore be far from a real surface's, and so may the line-up where the crystals hardly bond.", "The Fermi level has reached r²SCAN's own conduction band, whose carriers hold it back, so the barriers are less sure. The edges are read just behind the relaxed atoms.", "The joined cell has rearranged, moving an atom of Si in PtSi by 1.8 Å, and another search could end elsewhere."]}, "run_times": ["structure search with the learned potential PET-MAD and D3 (268 atoms): 578 s on 16 vCPUs (AMD EPYC).", "r²SCAN+rVV10 potentials and edges of a bulk crystal in our DFT code (14 atoms): 8 s on 16 vCPUs (Intel Xeon).", "HSE06 band edges of a bulk crystal in our DFT code (14 atoms): 19 s on 16 vCPUs (Intel Xeon).", "r²SCAN+rVV10 relaxation of a slab in our DFT code, 3 runs (100 to 268 atoms): 88 to 1,444 s each on 16 vCPUs (AMD EPYC, Intel Xeon).", "r²SCAN+rVV10 single point of a slab in our DFT code (268 atoms): 432 s on 60 vCPUs (Intel Xeon).", "r²SCAN+rVV10 single point of a slab in our DFT code, 2 runs (100 to 168 atoms): 303 to 488 s each on 16 vCPUs (Intel Xeon)."]}